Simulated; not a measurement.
{"title": "S (adatom) + Sb (top layer) → S (top layer) + Sb (adatom), on Si(001)-2×1, with its top layer of Sb", "sort": "incorporation of an adatom", "process": "epitaxy on Si from the vapour, or its doping, pretreatment or contamination", "equation": "S (adatom) + Sb (top layer) → S (top layer) + Sb (adatom)", "surface": "Si(001)-2×1, with its top layer of Sb: rows of dimers, eight to a cell. It is clean.", "series": [{"series": "incorporation of an adatom, as the dopant changes (crystal: Si; face: (001)-2×1; cover: none; top layers: with its top layer of Sb)", "what_changes": "the dopant", "here": "S"}, {"series": "incorporation of an adatom, as the top layers change (dopant: S; crystal: Si; face: (001)-2×1; cover: none)", "what_changes": "the top layers", "here": "with its top layer of Sb"}], "method": {"slab": "The slab has 7 atomic layers, and was built at the bulk's r²SCAN+rVV10 lattice constants. Its lowest two layers are held, as is the underside's ending of H. The top's reconstruction and cover were chosen, and weren't tested against others. For this record DFT relaxed all but the 64 held atoms of the slab's 145 (Si₉₆Sb₁₆H₃₂S), in a periodic cell of 15.37 by 15.37 Å at 90° (2.36 nm²) that is 25 Å high.", "dft": "Plane-wave PAW DFT in our DFT code, with a cutoff of 510 eV (around which the plane waves fade out), the single k-point (0.25, 0.25), Gaussian smearing of 0.02 eV and a dipole correction. Structures were converged on r²SCAN+rVV10's own forces, to 0.03 eV/Å unless a doubt says otherwise, by our optimiser, in which a learned potential only chooses the next point. Each energy is then a single point with a search for lower electronic states, magnetic ones included. The values in HSE06-D3(BJ), rev-vdW-DF2, RPBE and ωB97M-V are such single points on r²SCAN+rVV10's structures, and not those methods' own minima or saddles. RPBE has no dispersion term, so can put a state that dispersion binds, as it does a large adsorbed molecule, far too high.", "search": "Where a state's sites or forms were searched, that was done with the potential PET-MAD (PET-MAD-S 1.6, learned from r²SCAN without spin), with D3(BJ) added. DFT relaxed the lowest few, and its lowest is given, passing over any that were seen to have split or swapped atoms. A lower form may exist. Further starts, with the atom inside an opened dimer, were built by rule."}, "known_errors": ["This sort of energy hasn't been checked against measurements.", "On our structures, mostly of non-metals, VASP's single points repeated 133 of r²SCAN+rVV10's barriers to 0.008 eV on average (1% of their mean size), and 159 reaction energies to 0.012 eV (1%). A finer k-mesh moved such values by under 0.01 eV on average (under 1%), and by 0.17 eV at most.", "Energies are electronic ones, extrapolated to no smearing, with no zero-point, thermal or entropy terms and no spin–orbit coupling. They hold for this slab and coverage, and the slab's size wasn't varied for this case."], "values": [{"quantity": "incorporation energy", "definition": "The change in energy as an adatom of S and one Sb atom of the top layer swap roles, which is negative where that is favoured. Each adatom is in the lowest place that was found near the site, other than those in which it enters the lattice, which can be lower, and apart from any that only this narrow cell allows. No path between the two was calculated.", "eV": {"r²SCAN+rVV10": 0.21, "HSE06-D3(BJ)": 0.25, "rev-vdW-DF2": 0.12, "RPBE": 0.14, "ωB97M-V": 0.2}, "agreement": "The slab's 4 methods with dispersion agree on the sign, and span 0.13 eV, or 62% of r²SCAN+rVV10's value. RPBE, without dispersion, has the same sign as r²SCAN+rVV10."}], "states": {"about": "All of these are r²SCAN+rVV10's, unless a key names another method. An atom's number is its place in the cell, and a bonded neighbour is any atom within about 1.3 times the sum of the covalent radii, which at a saddle can be a mere contact. Bader's charges are left out where their basins were doubtful, and on a slab with covalent bonds between like atoms, where their signs can mislead. Löwdin's are on another scale, and are too positive by the electrons that their orbitals miss, as their mean shows. A slab's gap and edges are those of the whole thin slab at its k-points, surface states and underside included, so they aren't the material's own. Those points omit Γ, so they can overstate even the slab's gap, and serve only to compare states. The dipole is the whole cell's, and is positive where its positive end is on top.", "each": [{"state": "S as an adatom", "formula": "Si₉₆Sb₁₆H₃₂S", "forms_relaxed_by_dft": 4, "bonded_neighbours_Å": {"S145": "Sb12 2.46, Sb11 2.46", "Sb11": "S145 2.46, Si27 2.57, Si23 2.57"}, "loewdin_charges_e": {"S145": -0.39, "Sb11": 0.33, "mean of all atoms": 0.04}, "gap_eV": {"r²SCAN+rVV10": 1.82, "HSE06-D3(BJ)": 2.24}, "band_edges_from_the_vacuum_eV": {"r²SCAN+rVV10": {"highest_filled": -5.63, "lowest_empty": -3.8}, "HSE06-D3(BJ)": {"highest_filled": -5.83, "lowest_empty": -3.59}}, "dipole_e_Å": -0.3, "positions_Å": "Sb11 7.46 7.69 15.42; Sb12 11.76 7.69 15.42; Si23 7.75 5.75 13.74; Si27 7.74 9.62 13.74; S145 9.61 7.69 16.60"}, {"state": "S in the top layer, and the Sb atom that it displaced as an adatom nearby", "formula": "Si₉₆Sb₁₆H₃₂S", "forms_relaxed_by_dft": 9, "bonded_neighbours_Å": {"Sb145": "S11 2.52, Sb12 2.80", "S11": "Si27 2.24, Si23 2.24, Sb145 2.52"}, "loewdin_charges_e": {"Sb145": -0.07, "S11": -0.11, "mean of all atoms": 0.04}, "gap_eV": {"r²SCAN+rVV10": 1.23, "HSE06-D3(BJ)": 1.62}, "band_edges_from_the_vacuum_eV": {"r²SCAN+rVV10": {"highest_filled": -4.93, "lowest_empty": -3.7}, "HSE06-D3(BJ)": {"highest_filled": -5.1, "lowest_empty": -3.48}}, "dipole_e_Å": -0.22, "positions_Å": "S11 7.59 7.69 14.91; Sb12 11.81 7.69 15.43; Si23 7.75 5.81 13.69; Si27 7.75 9.56 13.69; Sb145 9.33 7.69 16.73"}]}, "run_times": ["relaxations with the learned potential PET-MAD and D3(BJ), 2 runs (145 atoms): 277 to 777 s each on 8 vCPUs (AMD EPYC, Intel Xeon).", "r²SCAN+rVV10 relaxation in our DFT code, with the learned potential PET-MAD choosing the steps, 13 runs (145 atoms): 137 to 650 s each on 16 vCPUs (AMD EPYC, Intel Xeon).", "r²SCAN+rVV10 single point in our DFT code, with a search for lower electronic states, 13 runs (145 atoms): 97 to 507 s each on 16 vCPUs (AMD EPYC, AMD EPYC 9755, Intel Xeon).", "rev-vdW-DF2 single point in our DFT code, with a search for lower electronic states, 2 runs (145 atoms): 105 to 106 s each on 16 vCPUs (Intel Xeon, Intel Xeon 6975P-C).", "RPBE single point in our DFT code, with a search for lower electronic states, 2 runs (145 atoms): 183 to 217 s each on 16 vCPUs (Intel Xeon).", "HSE06-D3(BJ) single point in our DFT code, with a search for lower electronic states, 2 runs (145 atoms): 23 to 26 s each on one H100.", "ωB97M-V single point in our DFT code, with a search for lower electronic states, 2 runs (145 atoms): 80 to 106 s each on one H100."]}